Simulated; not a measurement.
{"formula": "ZrVAl6", "space_group": "P4/mmm", "property": "orbital make-up of the electronic states", "method": {"name": "r²SCAN, with Löwdin's projections of the states", "program": "our DFT code", "known_error": "In our tests on 61 crystals, our DFT code and VASP agreed within 0.05 eV on a centre and 1 point on a share nine times in ten, but another choice of orbitals often changes a share by 10 to 60% of itself, and typically moves a centre by 0.1 eV, or by 0.3 for an early metal's d and 0.7 for a metal's p."}, "notes": ["Our DFT code projects the states on free atoms' orbitals, made orthogonal by Löwdin's method, and our own script averages over energy, so counts and shares are approximate.", "A shell's centre is the mean energy of the middle 80% of its filled states, over all its element's atoms, and its marks are the means around their 10% and 90% points. Its count includes its share of the bonds, so a formally empty shell has one too.", "Energies are from the Fermi level, and states are counted down to −17 eV. A shell may have gaps between its marks, so its centre is a mean and needn't be a level. Weight in a distant band can pull a mark far out, and the centre too.", "Densities of states are of both spins, and are converged to about 5%, except beside narrow peaks and in dips. Those at the Fermi level are averaged over about 0.1 eV, so beside a steep edge they take in its tail.", "The rest of the states lies in shells that aren't named, such as most elements' outer s, or in no orbital, as between the atoms. Most metals' empty p shells aren't projected on, so their neighbours' counts and shares take in part of that weight."], "caution": "The crystal's structure or ground state is in some doubt; see the notes after the results.", "structure": {"cell": {"a": 3.848, "c": 8.618}, "sites": [["Zr", "1a", 0, 0, 0], ["V", "1d", 0.5, 0.5, 0.5], ["Al", "1b", 0, 0, 0.5], ["Al", "1c", 0.5, 0.5, 0], ["Al", "4i", 0, 0.5, 0.2629]], "relaxed_in": "r²SCAN", "starting_structure": "a guess, made by putting other elements into a known structure and scaling its cell"}, "values": {"filled_shells": {"Zr 4d": {"electrons_per_atom": 3.6, "centre_eV": -2.0, "lower_mark_eV": -5.2, "upper_mark_eV": -0.5}, "V 3d": {"electrons_per_atom": 4.1, "centre_eV": -1.4, "lower_mark_eV": -3.9, "upper_mark_eV": -0.3}, "Al 3p": {"electrons_per_atom": 2.1, "centre_eV": -3.6, "lower_mark_eV": -7.8, "upper_mark_eV": -1.0}}, "states_at_the_fermi_level_per_eV_per_atom": 0.26, "mean_states_per_eV_per_atom_in_ranges_from_the_fermi_level": {"−1.5 to 0 eV": 0.6, "−0.3 to 0 eV": 0.31, "0 to 0.3 eV": 0.24, "0 to 1.5 eV": 0.42}, "shares_at_the_fermi_level_percent": {"V 3d": 45, "Zr 4d": 27, "Al 3p": 22, "the rest": 6}, "states_at_the_fermi_level_per_eV_per_atom_of_its_element": {"Zr 4d": 0.56, "V 3d": 0.92, "Al 3p": 0.074}}, "ground_state": {"method": "r²SCAN", "program": "our DFT code", "energy_above_hull_meV_per_atom": 34, "magnetic_order": "ferromagnetic", "kind_of_order_is_decided_in_this_method": false}, "notes_on_the_results": {"notes": ["Within 1.5 eV of the Fermi level the density of states, per eV and atom and averaged over about 0.1 eV, is highest (0.89) at +1.10 eV. Within 1.5 eV of the Fermi level it is lowest (0.21) at +0.60 eV.", "The remaining notes are on the crystal's structure and ground state.", "The magnetic order is undecided, since the lowest states are too close to rank with confidence. DFT often gives a metal weak moments that the real one lacks, so this one's may not be real."]}, "run_times": {"this_property": ["Our DFT code, r²SCAN single point with density of states, 2 runs (8 atoms, 2,312-point k-mesh for the density of states, spin-polarised): 9 s (324 k-points) and 39 s (1,372 k-points) on 16 vCPUs (AMD EPYC)."]}}